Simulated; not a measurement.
{"property": "energy of a planar fault in a random alloy", "host": "Cu", "host_structure": "fcc", "alloy": "Cu(1−x)Pd(x) at x = 0.5", "fault": "midpoint of the slip by 1/6[1 1 -2] on (1 1 1)", "series": ["The midpoint of the slip by 1/6[1 1 -2] on (1 1 1) in fcc Cu(1−x)Pd(x)"], "definition": "The energy is the excess over the same cell before it slips, for each unit of area. The midpoint lies at or near the top of the slip's barrier. It's the mean over six planes, each slipped in turn, with no atoms changing places, and so with no segregation. The alloy is taken as random, in the host's structure, and needn't be stable so.", "method": "r²SCAN, with plane waves and PAW, in a leaning periodic cell of 72 atoms with no vacuum, and one fault in its 13 Å. The cell is a special quasirandom one of our own making, with as many guests in each plane, annealed so that their pairs, and the changes in those on slipping, are near a random alloy's. Its volume and atoms were relaxed. After each slip the atoms and the cell's height relaxed again, with each atomic plane's centre held sideways. The plane waves faded out smoothly about a cutoff of 450 eV, with Gaussian smearing of 0.2 eV, and energies are taken to zero width. It was relaxed on 3×3×2 k-points, and its energy is on 6×6×4. The DFT code's search for lower electronic states ran on each final structure, on the coarser mesh, and included magnetic ones. PBEsol and RPBE repeated every slip as single points on r²SCAN's structures, at 360 and 360 eV. The structures were scaled by 0.997 for PBEsol and 1.027 for RPBE, which brings the pure host to that functional's own volume. There is no spin–orbit coupling, and no vibration or temperature. r²SCAN took 3 such cells, from different seeds, and the energy is their mean. The other methods took the first alone, and add r²SCAN's change from that to the mean. The details below are the first's.", "known_errors": "The energy of slip hasn't been checked against measurements. Denser k-meshes moved three metallic alloys' energies by about 2 mJ/m² or less, which is up to a third of a small one. Six pure metals in this short cell were within 3 mJ/m² of their own records, which is 16% for Ag. Dilute cells from different seeds can be alike, and then understate the error. ", "fault_energy_mJ_per_m2": {"r2SCAN": 171, "PBEsol": 194, "RPBE": 156}, "agreement": "The methods agree on the sign. They span 38, or 22% of their mean size.", "by_cell_r2SCAN_mJ_per_m2": [167, 176, 170], "by_slip_mJ_per_m2": {"r2SCAN": [128, 202, 165, 186, 164, 158], "PBEsol": [151, 226, 185, 208, 186, 182], "RPBE": [123, 179, 149, 165, 149, 144]}, "standard_deviation_of_single_slips_r2SCAN_mJ_per_m2": 25.5, "at_the_fault_r2SCAN": {"on_the_coarser_mesh_mJ_per_m2": 164, "expansion_along_the_normal_ang": 0.06, "bonds_across_a_plane": {"Cu–Cu": {"count": 6.8, "mean_ang": 2.624}, "Cu–Pd": {"count": 16.0, "mean_ang": 2.706}, "Pd–Pd": {"count": 8.8, "mean_ang": 2.779}}}, "before_the_slip_r2SCAN": {"a_ang": 3.763, "a_over_the_host's": 1.0524, "bonds_in_the_cell": {"Cu–Cu": {"count": 108.0, "mean_ang": 2.628}, "Cu–Pd": {"count": 216.0, "mean_ang": 2.652}, "Pd–Pd": {"count": 108.0, "mean_ang": 2.717}}, "mean_bader_charges_e": {"Cu": 0.18, "Pd": -0.18}, "cell_ang": [[7.983, -4.609, 0.0], [0.0, 9.218, 0.0], [0.0, 0.0, 13.036]], "atoms_ang": ["Cu 1.292 0.757 1.119", "Pd 2.531 2.993 1.081", "Pd 4.011 0.758 1.000", "Pd 5.266 3.182 1.046", "Cu 6.635 0.726 1.093", "Pd -0.013 7.682 1.134", "Pd 1.275 5.337 1.160", "Pd 2.648 -1.525 1.071", "Cu 3.987 5.431 1.056", "Cu 5.340 -1.502 1.068", "Cu 6.676 -3.816 1.095", "Cu -0.071 3.030 1.140", "Cu 2.627 1.501 3.223", "Pd 3.887 3.838 3.262", "Pd 5.412 1.523 3.252", "Pd 6.746 3.893 3.325", "Cu -0.005 6.181 3.274", "Cu 1.337 -0.699 3.319", "Pd 2.560 6.162 3.392", "Pd 3.957 -0.733 3.302", "Pd 5.335 -3.026 3.143", "Cu 6.687 -0.761 3.193", "Cu 0.038 1.558 3.185", "Cu 1.264 3.794 3.239", "Cu 0.057 -0.032 5.458", "Pd 1.346 2.222 5.339", "Cu 2.637 -0.052 5.465", "Pd 3.992 2.235 5.434", "Pd 5.312 -0.034 5.533", "Cu 6.721 2.327 5.465", "Pd 0.044 4.699 5.322", "Cu 1.317 7.012 5.452", "Cu 2.654 4.605 5.469", "Cu 3.947 -2.295 5.478", "Pd 5.298 4.613 5.443", "Pd 6.656 -2.317 5.356", "Cu 1.387 0.722 7.569", "Pd 2.708 3.003 7.643", "Cu 3.960 0.691 7.635", "Pd 5.416 3.004 7.635", "Cu 6.653 0.761 7.603", "Cu 0.057 7.720 7.561", "Pd 1.345 5.496 7.555", "Cu 2.702 -1.490 7.548", "Pd 4.005 5.450 7.679", "Cu 5.296 -1.541 7.617", "Pd 6.718 -3.868 7.619", "Pd -0.005 3.107 7.565", "Cu 2.648 1.519 9.807", "Cu 4.049 3.860 9.811", "Pd 5.179 1.505 9.798", "Cu 6.639 3.857 9.802", "Pd -0.039 6.196 9.746", "Pd 1.443 -0.793 9.718", "Cu 2.682 6.146 9.780", "Cu 3.986 -0.812 9.698", "Cu 5.320 -3.115 9.802", "Pd 6.557 -0.810 9.763", "Pd 0.042 1.509 9.785", "Pd 1.398 3.848 9.795", "Pd 0.072 -0.016 11.978", "Cu 1.353 2.269 11.954", "Cu 2.692 0.051 11.902", "Cu 3.932 2.298 11.920", "Cu 5.297 -0.003 11.941", "Pd 6.574 2.304 11.955", "Pd -0.015 4.578 12.007", "Cu 1.333 6.895 11.934", "Pd 2.745 4.599 11.953", "Pd 3.975 -2.231 11.868", "Cu 5.337 4.628 11.912", "Pd 6.639 -2.340 12.036"]}, "run_times": ["r²SCAN relaxation of the perfect crystal, in the DFT code (1 atoms): 12 s on 8 vCPUs (AMD EPYC).", "r²SCAN relaxation and single point of the perfect alloy, in the DFT code, 3 runs (72 atoms): 683 to 804 s each on 16 vCPUs (AMD EPYC).", "r²SCAN relaxation and single point of the alloy, slipped on one plane, in the DFT code, 18 runs (72 atoms): 498 to 802 s each on 16 vCPUs (AMD EPYC).", "PBEsol search for the perfect crystal's volume, in the DFT code (1 atoms): 4 s on 8 vCPUs (AMD EPYC).", "PBEsol single points on r²SCAN's structures, in the DFT code, 7 runs (72 atoms): 188 to 204 s each on 16 vCPUs (AMD EPYC).", "RPBE search for the perfect crystal's volume, in the DFT code (1 atoms): 6 s on 8 vCPUs (AMD EPYC).", "RPBE single points on r²SCAN's structures, in the DFT code, 7 runs (72 atoms): 189 to 238 s each on 16 vCPUs (AMD EPYC)."]}